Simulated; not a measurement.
{"formula": "Ti5FeIr6", "space_group": "Immm", "property": "Bader charges", "method": {"name": "r²SCAN, with Bader's analysis of the density", "program": "our DFT code", "known_error": "In our tests on over 100 crystals, our DFT code's and VASP's mean charges of an element differed by 0.01 e in the median, and by about 0.3 e at most, in perchlorates, where our DFT code's match a calculation with all the electrons."}, "notes": ["A Bader charge is not an oxidation state: in a salt it's usually smaller, and in an alloy it also counts how the atoms share the space.", "Our own script averages the atoms' charges, and gives any maximum of the density on a bond between two like atoms of a non-metal or metalloid to those atoms.", "Electrons between the atoms, as in an electride, count as an atom's unless the density has a maximum there.", "The values leave out spin–orbit coupling.", "The remaining notes are on the crystal's structure and ground state.", "r²SCAN can give a metal moments that are too large, or that the real one lacks, and can choose the wrong order."], "caution": "The crystal's structure or ground state is in some doubt; see the notes after the results.", "structure": {"cell": {"a": 4.137, "b": 6.918, "c": 12.262}, "sites": [["Ti", "2a", 0, 0, 0], ["Ti", "4i", 0, 0, 0.3576], ["Ti", "4j", 0.5, 0, 0.1816], ["Fe", "2d", 0.5, 0, 0.5], ["Ir", "4h", 0, 0.2783, 0.5], ["Ir", "8l", 0, 0.2345, 0.1676]], "relaxed_in": "r²SCAN", "starting_structure": "a guess, made by putting other elements into another crystal's structure, and relaxing or resizing it with learned potentials"}, "values": {"mean_charges_e": {"Ti": 1.57, "Fe": 0.41, "Ir": -1.38}, "mean_basin_volumes_Å3": {"Ti": 8.7, "Fe": 11.4, "Ir": 20.1}}, "ground_state": {"method": "r²SCAN", "program": "our DFT code", "energy_above_hull_meV_per_atom": 0, "magnetic_order": "ferromagnetic", "kind_of_order_is_decided_in_this_method": false}, "notes_on_the_results": {"notes": ["The remaining notes are on the crystal's structure and ground state.", "The magnetic order is undecided, since the lowest states are too close to rank with confidence."]}, "run_times": {"this_property": ["Our DFT code, r²SCAN single point with Bader charges (12 atoms, 480 k-points, spin-polarised): 45 s on 16 vCPUs (AMD EPYC)."]}}